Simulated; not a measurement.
{"formula": "Ce2PoO2", "space_group": "I4/mmm", "property": "band gap", "method": {"name": "HSE06, without phonons or spin–orbit coupling", "program": "dft", "known_error": "We have no test on such magnets, and in our tests on 44 magnetic insulators of 3d metals HSE06 missed the measured gap by 0.7 eV on average."}, "notes": ["The least direct gap is taken within one spin.", "HSE06's band edges were sought on its k-mesh, at points where the ground state's bands lie at or near their edges, and where its own levels pointed to a narrower gap. So a place that symmetry doesn't fix is usually taken from those bands, and is only rough.", "Spin–orbit coupling, which is left out, splits a partly filled f shell, and may change this gap markedly.", "Coordinates of k are in the reciprocal axes of the conventional cell.", "The remaining notes are on the crystal's structure and ground state.", "One compound that might be among its lowest competing phases, Ce₅Po₃ (structure by analogy, space group Pnma, with 32 atoms in its primitive cell), went uncalculated, so the energy above the hull may be too low.", "Rough estimates, from structures that learned potentials relaxed, put some other structures of this formula higher, and DFT didn't calculate them.", "Nearly all the compounds of Po from which the hull is built are copies of like elements' compounds, so a missing competing phase is likelier than usual.", "r²SCAN leaves the 4f electron of trivalent Ce at the Fermi level, which can make an insulator a metal. A partly filled 4f shell has several states in r²SCAN, and a calculation can end in one that is up to 0.1 eV per atom above the lowest.", "r²SCAN can choose the wrong magnetic order, or give one to a crystal that really has none."], "caution": "The crystal's structure or ground state is in some doubt; see the notes after the results.", "structure": {"cell": {"a": 4.119, "c": 13.153}, "sites": [["Ce", "4e", 0, 0, 0.3387], ["Po", "2a", 0, 0, 0], ["O", "4d", 0, 0.5, 0.25]], "relaxed_in": "r²SCAN", "starting_structure": "a guess, made by putting other elements into another crystal's structure, with its cell estimated from like compounds, by learned potentials and a fit to DFT's volumes"}, "values": {"band_gap_eV": 2.19, "gap_type": "indirect", "valence_top_at": "near k = (0.25, 0, 0)", "conduction_bottom_at": "zone-boundary point k = (0.5, 0.5, 0)", "least_direct_gap_eV": 2.45, "least_direct_gap_at": "Γ", "band_gap_with_spin_orbit_eV": null}, "ground_state": {"method": "r²SCAN", "program": "dft", "energy_above_hull_meV_per_atom": 0, "band_gap_eV": 0.37, "band_gap_with_spin_orbit_eV": 0.31, "magnetic_order": "ferromagnetic", "kind_of_order_is_decided_in_this_method": false}, "notes_on_the_results": {"notes": ["Both edges belong to the majority spin.", "HSE06 with spin–orbit coupling isn't set up here for magnets. The change that the coupling makes in r²SCAN would leave a gap of 2.13 eV, but what it does to this partly filled shell there needn't hold in HSE06.", "The remaining notes are on the crystal's structure and ground state.", "A distortion to a lower symmetry strains the crystal by up to 0.5% and shifts atoms by up to 0.03 Å, which is averaged out in the structure that is given."]}, "run_times": {"this_property": ["HSE06 single point with band energies (5 atoms, 64 k-points, bands at 4 k-points, spin-polarised): 3.6 min on 16 vCPUs (Intel Xeon)."]}}